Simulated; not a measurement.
{"formula": "Cs2Cu3IrF12", "space_group": "R-3m", "property": "phonon spectrum", "method": {"name": "harmonic phonons by finite displacements in r²SCAN", "program": "Our DFT code for the forces and phonopy 4.13 for the interpolation, with our own scripts for the force constants and sums", "known_error": "In our tests of r²SCAN, 11 of 136 crystals with a measured structure had an imaginary mode, and in 7 crystals whose lowest mode was at 20i to 73i cm⁻¹, VASP's lay within 9 cm⁻¹ of it."}, "notes": ["The force constants are from frozen waves at 6 distinct wavevectors, on a superlattice that is at least 14 Å across.", "Its magnetic state has less symmetry than its space group, as has any distortion that comes with it, which can split modes, and where it makes two kinds of one named point, the softer is listed.", "The LO–TO splitting is from Born charges and ε∞ found by perturbation theory in our DFT code with PBEsol+U, on the crystal as relaxed in PBEsol+U, with a U of 7 eV on Cu and 2.5 eV on Ir, so the longitudinal modes and the highest frequency are less sure than the rest.", "The optical frequencies at Γ are without the shift of the longitudinal modes.", "The zone's boundary is listed only where a wave doubles the cell.", "The forces are those of its calculated ferrimagnetic order at 0 K.", "The dispersion's lines are in the reciprocal axes of the conventional cell, and run from Γ up to the wave that doubles the primitive cell. A point with * is interpolated, which is least sure for the lowest branches, and can make a real mode imaginary. At ζ = 0 the longitudinal modes have their shift for that direction. The moments make some equivalent directions unlike. Each line is only one of those, and its indices don't say which.", "A negative frequency is an imaginary one.", "Wavevectors q are in the reciprocal axes of the conventional cell.", "The values leave out spin–orbit coupling.", "The remaining notes are on the crystal's structure and ground state.", "With spin–orbit coupling a gap in r²SCAN is usually too narrow, so it needn't be nearer the real one than the gap without.", "The magnetic orders were compared without spin–orbit coupling, which is strong on Ir, and can change which is lowest.", "r²SCAN can choose the wrong magnetic order, or give one to a crystal that really has none."], "caution": "Some of these results are doubtful; see the notes after them.", "values": {"has_imaginary_modes": true, "most_imaginary_frequency_cm-1": -26, "most_imaginary_at": "q = (0, 1/2, 1)", "highest_frequency_cm-1": 607, "optical_frequencies_at_gamma_cm-1": [36, 41, 44, 44, 45, 47, 53, 67, 67, 77, 87, 109, 111, 112, 116, 124, 145, 160, 163, 166, 176, 194, 196, 202, 205, 206, 211, 218, 222, 226, 237, 243, 271, 273, 290, 329, 360, 362, 391, 402, 517, 519, 521, 532, 542, 555, 564, 566, 566, 574, 587], "highest_longitudinal_frequency_at_gamma_cm-1": 603, "frequencies_at_zone_boundary_cm-1": {"q = (0, 1/2, 1)": [-26, 22, 31, 38, 44, 44, 46, 47, 50, 73, 76, 76, 84, 101, 104, 110, 112, 121, 126, 145, 148, 166, 169, 177, 186, 187, 193, 204, 209, 217, 227, 230, 250, 259, 261, 267, 289, 292, 319, 329, 333, 407, 430, 478, 516, 531, 536, 542, 544, 558, 587, 589, 591, 595], "q = (1/2, 0, 1/2)": [23, 29, 35, 39, 42, 42, 45, 49, 58, 61, 63, 74, 82, 97, 105, 114, 118, 122, 123, 148, 148, 164, 170, 175, 176, 189, 193, 205, 209, 211, 226, 228, 245, 259, 263, 273, 289, 298, 322, 332, 339, 397, 437, 475, 522, 530, 536, 542, 552, 564, 566, 580, 589, 607], "q = (0, 0, 3/2)": [29, 34, 35, 36, 37, 43, 46, 49, 51, 53, 55, 81, 84, 85, 94, 101, 109, 122, 129, 150, 162, 165, 168, 183, 196, 201, 204, 205, 206, 218, 222, 230, 232, 234, 256, 267, 268, 288, 328, 360, 370, 391, 403, 504, 517, 532, 536, 546, 557, 557, 566, 582, 586, 588]}, "dispersion_cm-1": {"(ζ, 0, 0)": {"ζ = 0": [0, 0, 0, 36, 44, 44, 45, 46, 53, 61, 67, 67, 77, 87, 110, 111, 112, 116, 124, 145, 161, 163, 172, 176, 195, 196, 202, 206, 208, 211, 218, 222, 226, 237, 243, 271, 273, 290, 329, 360, 362, 396, 405, 517, 519, 522, 541, 555, 559, 564, 566, 574, 587, 602], "ζ = 3/4*": [19, 29, 34, 38, 41, 44, 46, 47, 54, 56, 66, 72, 83, 91, 98, 110, 114, 123, 128, 138, 157, 161, 173, 180, 187, 190, 201, 206, 210, 212, 224, 228, 239, 250, 262, 268, 272, 289, 325, 351, 359, 394, 409, 502, 515, 528, 535, 543, 553, 559, 569, 583, 588, 600], "ζ = 3/2": [-23, 15, 35, 37, 42, 43, 48, 49, 50, 69, 74, 75, 91, 99, 102, 114, 115, 118, 121, 145, 148, 160, 172, 177, 184, 189, 194, 206, 209, 214, 226, 229, 248, 258, 258, 274, 290, 298, 320, 332, 338, 397, 436, 475, 506, 528, 540, 548, 554, 567, 578, 582, 591, 593]}, "(ζ, ζ, 0)": {"ζ = 0": [0, 0, 0, 36, 44, 44, 45, 47, 53, 60, 67, 67, 77, 87, 110, 111, 112, 116, 124, 145, 161, 163, 173, 176, 195, 196, 201, 206, 208, 211, 218, 222, 227, 237, 243, 271, 273, 290, 329, 360, 362, 401, 402, 517, 519, 521, 542, 555, 558, 563, 566, 574, 587, 603], "ζ = 1/3*": [16, 32, 34, 37, 38, 45, 47, 49, 53, 64, 75, 78, 85, 99, 103, 113, 115, 129, 134, 134, 138, 148, 181, 182, 183, 186, 193, 203, 210, 227, 229, 240, 242, 242, 252, 271, 291, 314, 320, 324, 335, 390, 466, 469, 500, 523, 534, 545, 551, 557, 584, 587, 595, 598], "ζ = 1/2": [-26, 22, 31, 38, 44, 44, 46, 47, 50, 73, 76, 76, 84, 101, 104, 110, 112, 121, 126, 145, 148, 166, 169, 177, 186, 187, 193, 204, 209, 217, 227, 230, 250, 259, 261, 267, 289, 292, 319, 329, 333, 407, 430, 478, 516, 531, 536, 542, 544, 558, 587, 589, 591, 595]}, "(0, 0, ζ)": {"ζ = 0": [0, 0, 0, 36, 41, 44, 45, 47, 53, 58, 67, 67, 77, 87, 109, 111, 112, 116, 130, 145, 160, 164, 166, 176, 195, 201, 205, 205, 211, 218, 222, 226, 231, 237, 255, 271, 273, 291, 329, 360, 374, 391, 403, 517, 519, 526, 532, 545, 555, 566, 566, 574, 586, 587], "ζ = 3/4*": [20, 21, 33, 34, 40, 42, 43, 48, 52, 59, 61, 63, 80, 85, 103, 108, 117, 121, 124, 148, 161, 165, 167, 179, 195, 202, 205, 205, 208, 218, 222, 228, 231, 236, 255, 269, 271, 289, 329, 360, 372, 391, 403, 510, 517, 532, 533, 546, 556, 561, 566, 579, 585, 588], "ζ = 3/2": [29, 34, 35, 36, 37, 43, 46, 49, 51, 53, 55, 81, 84, 85, 94, 101, 109, 122, 129, 150, 162, 165, 168, 183, 196, 201, 204, 205, 206, 218, 222, 230, 232, 234, 256, 267, 268, 288, 328, 360, 370, 391, 403, 504, 517, 532, 536, 546, 557, 557, 566, 582, 586, 588]}}, "density_of_states": {"bin_width_cm-1": 40, "percent_of_modes": [8, 14, 10, 8, 10, 11, 7, 3, 5, 2, 2, 1, 3, 8, 8, 0], "percent_imaginary": 0.2}, "mean_frequency_cm-1": null, "zero_point_energy_meV_per_atom": null, "vibrational_entropy_J_per_K_mol_atoms": null, "isochoric_heat_capacity_J_per_K_mol_atoms": null}, "structure": {"cell": {"a": 7.08, "c": 20.05}, "sites": [["Cs", "6c", 0, 0, 0.3897], ["Cu", "9d", 0.5, 0, 0.5], ["Ir", "3a", 0, 0, 0], ["F", "18h", 0.1299, 0.8701, 0.1843], ["F", "18h", 0.1335, 0.8665, 0.9471]], "relaxed_in": "r²SCAN", "starting_structure": "a guess, made by putting other elements into another crystal's structure, and relaxing or resizing it with learned potentials"}, "ground_state": {"method": "r²SCAN", "program": "our DFT code", "energy_above_hull_meV_per_atom": 0, "magnetic_order": "ferrimagnetic", "kind_of_order_is_decided_in_this_method": false}, "notes_on_the_results": {"notes": ["There are imaginary modes at 2 of the 6 wavevectors that were calculated. The lowest calculated mode is 26i cm⁻¹ at q = (0, 1/2, 1). It has 90% of its kinetic energy on F and 10% on Cu, and moves the atoms mostly perpendicular to c. F moves furthest. So the crystal would distort at 0 K, unless zero-point motion prevents it. Heat can make such a structure stable, which harmonic phonons can't show.", "The sums over the modes don't count as values, since they need every mode to be real. With every imaginary mode, which is 0.2% of all, taken as a real one of the same size, the sums over the zone give a mean frequency of 246 cm⁻¹, a zero-point energy of 45.7 meV per atom, and at 298 K an entropy of 31.5 and a heat capacity of 21.4 J/(K·mol of atoms). The lowest gap in the spectrum runs from 375 to 388 cm⁻¹.", "The remaining notes are on the crystal's structure and ground state.", "The magnetic order is undecided, since the states that were compared may fill their orbitals differently.", "In its magnetic order, a distortion strains the crystal by up to 0.8% and shifts atoms by up to 0.06 Å, which is averaged out in the structure that is given.", "Without a U, the gap in r²SCAN of a compound with moments on an open d shell can be several times too narrow."]}, "run_times": {"this_property": ["Our DFT code, r²SCAN single point, 147 runs (spin-polarised): from 32 s (18 atoms, 6×6×6 k-mesh) to 11 min (36 atoms, 108 k-points) on 16 vCPUs, summing to 11 h.", "Our DFT code, PBEsol+U single point, 4 runs (18 atoms, spin-polarised): from 18 s (3×3×3 k-mesh, light settings) to 29 s (36 k-points) on 4 vCPUs (Intel Xeon), summing to 92 s.", "Our DFT code, PBEsol+U single point (18 atoms, 135 k-points, spin-polarised): 42 s on 16 vCPUs (Intel Xeon).", "Our DFT code, PBEsol+U search for the lowest filling of the orbitals, 2 runs (18 atoms, 2×2×2 k-mesh, spin-polarised, light settings): 21 s to 2.1 min each on 4 vCPUs (Intel Xeon).", "Our DFT code, PBEsol+U relaxation (18 atoms, 36 k-points, spin-polarised, 6 steps): 21 s on 16 vCPUs (Intel Xeon).", "Our DFT code, PBEsol+U single point with band energies, 2 runs (18 atoms, 135 k-points, spin-polarised): 21 s (bands at 79 k-points) and 36 s (bands at 11 k-points) on 16 vCPUs (Intel Xeon).", "Our DFT code, PBEsol+U DFPT permittivity and Born charges with their ground state (18 atoms, 100 k-points, further k-points of its own for the field's response, spin-polarised): 85 s on 16 vCPUs (AMD EPYC).", "phonopy, phonon spectrum and thermal properties from given force constants (18 atoms): 21 s on 4 vCPUs (Intel Xeon).", "phonopy, phonon density of states from given force constants (18 atoms): 10 s on 4 vCPUs (Intel Xeon).", "phonopy, phonon dispersion from given force constants (18 atoms): 2 s on 4 vCPUs (Intel Xeon).", "Together these used 173 vCPU-hours."]}}